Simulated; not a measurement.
{"formula": "CaNiRhAs2", "space_group": "P4/nmm", "property": "orbital make-up of the electronic states", "method": {"name": "r²SCAN, with Löwdin's projections of the states", "program": "our DFT code", "known_error": "In our tests on 61 crystals, our DFT code and VASP agreed within 0.05 eV on a centre and 1 point on a share nine times in ten, but another choice of orbitals often changes a share by 10 to 60% of itself, and typically moves a centre by 0.1 eV, or by 0.3 for an early metal's d and 0.7 for a metal's p."}, "notes": ["Our DFT code projects the states on free atoms' orbitals, made orthogonal by Löwdin's method, and our own script averages over energy, so counts and shares are approximate.", "A shell's centre is the mean energy of the middle 80% of its filled states, over all its element's atoms, and its marks are the means around their 10% and 90% points. Its count includes its share of the bonds, so a formally empty shell has one too.", "Energies are from the Fermi level, and states are counted down to −12 eV, or −17 for As 4s and As 4p. A shell may have gaps between its marks, so its centre is a mean and needn't be a level. Weight in a distant band can pull a mark far out, and the centre too.", "Densities of states are of both spins, and are converged to about 5%, except beside narrow peaks and in dips. Those at the Fermi level are averaged over about 0.1 eV, so beside a steep edge they take in its tail.", "The rest of the states lies in shells that aren't named, such as most elements' outer s, or in no orbital, as between the atoms. Most metals' empty p shells aren't projected on, so their neighbours' counts and shares take in part of that weight.", "The empty d shell of Ca is projected on for the shares, and not for the counts.", "The d shell of Ca is wide enough to take in part of the neighbours' states, so its weight at the Fermi level can be too high."], "structure": {"origin_choice": 2, "cell": {"a": 4.159, "c": 9.699}, "sites": [["Ca", "2c", 0.25, 0.25, 0.2589], ["Ni", "2c", 0.25, 0.25, 0.6181], ["Rh", "2a", 0.75, 0.25, 0], ["As", "2b", 0.75, 0.25, 0.5], ["As", "2c", 0.25, 0.25, 0.8564]], "relaxed_in": "r²SCAN", "starting_structure": "a guess, made by putting other elements into another crystal's structure, and relaxing or resizing it with learned potentials"}, "values": {"filled_shells": {"Ni 3d": {"electrons_per_atom": 8.9, "centre_eV": -2.3, "lower_mark_eV": -4.2, "upper_mark_eV": -1.1}, "Rh 4d": {"electrons_per_atom": 8.3, "centre_eV": -2.99, "lower_mark_eV": -5.2, "upper_mark_eV": -1.3}, "As 4s": {"electrons_per_atom": 1.7, "centre_eV": -11.88, "lower_mark_eV": -13.3, "upper_mark_eV": -6.2}, "As 4p": {"electrons_per_atom": 3.8, "centre_eV": -4.31, "lower_mark_eV": -6.4, "upper_mark_eV": -1.1}}, "states_at_the_fermi_level_per_eV_per_atom": 0.62, "mean_states_per_eV_per_atom_in_ranges_from_the_fermi_level": {"−1.5 to 0 eV": 0.55, "−0.3 to 0 eV": 0.51, "0 to 0.3 eV": 0.48, "0 to 1.5 eV": 0.45}, "shares_at_the_fermi_level_percent": {"Rh 4d": 31, "As 4p": 29, "Ni 3d": 19, "Ca 3d": 10, "As 4s": 4, "the rest": 6}, "states_at_the_fermi_level_per_eV_per_atom_of_its_element": {"Ca 3d": 0.32, "Ni 3d": 0.6, "Rh 4d": 0.97, "As 4s": 0.065, "As 4p": 0.45}}, "ground_state": {"method": "r²SCAN", "program": "our DFT code", "energy_above_hull_meV_per_atom": 0, "magnetic_order": "none"}, "notes_on_the_results": {"notes": ["Within 1.5 eV of the Fermi level the density of states, per eV and atom and averaged over about 0.1 eV, is highest (0.95) at the lower end of that range. Within 1.5 eV of the Fermi level it is lowest (0.33) at −0.40 eV."]}, "run_times": {"this_property": ["Our DFT code, r²SCAN single point with density of states, 2 runs (10 atoms, 324 k-points, 1,792-point k-mesh for the density of states): 19 to 23 s each on 16 vCPUs (AMD EPYC).", "Of these, the runs added for the analysis of the shells (methods run: r²SCAN) used 6.1 vCPU-minutes.", "Of these, the runs added for the analysis of the Fermi level (methods run: r²SCAN) used 5.1 vCPU-minutes.", "A calculation may also rest on runs that weren't added for it."]}}